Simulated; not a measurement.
{"reaction": "RhF6 + AlI3 → RhF5I + AlFI2", "what": "Exchange of ligands in the gas: F on Rh changes places with I on the Al of AlI3.", "about": "One reaction of two uncharged molecules in the gas. The first is a precursor for atomic layer or chemical vapour deposition, a fragment of one or the product of its earlier exchanges, and the other a co-reactant, etchant, by-product or radical that it may meet. Such reactions run where doses overlap, and are only analogues of those on a surface. The reaction was listed by rule, so the same pair may react faster in another way, and its molecules may never have been made. Each is taken as a monomer, though some, such as BH3 and many of Al's, dimerise. Formulas show which atoms are joined, and no multiple bonds.", "method": {"program": "PySCF 2.15.1, in Gaussian basis sets with density fitting. Elements beyond Kr have scalar-relativistic core potentials, and lighter ones no relativity.", "search": "The learned potential OrbMol-v2 searched each molecule's shapes, conformers and spins. It sought the path from random guesses with the bonds half made, and by drawing the free molecules together, and followed each saddle down on both sides. Isomers of one complex are taken to interconvert freely.", "structures": "The lowest few forms of each molecule and the lowest path's saddles were relaxed in ωB97X-D3(BJ), in def2-TZVP with def2-SVP on C and H. So were that path's intermediates, and the reactants' complex and the deepest one where the potential binds them by over 34 kJ/mol, in one whole spin. That functional also gave the harmonic vibrations (by finite differences), the dipoles, the Mayer bond orders and the Hirshfeld charges, whose free atoms are spherical, spin-restricted Hartree–Fock ones.", "energies": "Single points on those structures in def2-TZVPD, with no counterpoise correction. ωB97M-V is the main method, and each molecule has the spin that is lowest in it. Open shells are unrestricted, and so is a singlet saddle, pair's complex or molecule with a partly filled d shell, where ωB97X-D3(BJ) finds that lower. Those states were tested for stability only in that functional, from which the others start. The d⁰ molecules of Cr, Ru and Os were tested too, unless a doubt says otherwise, but are taken as open shells only where all four functionals prefer that by 8 kJ/mol or more, since exact exchange favours it. Other singlet molecules are restricted and untested. r²SCAN has no exact exchange, and usually puts barriers too low. Spin–orbit coupling is left out, but for the levels of free O, OH and halogen atoms, which are from separate first-order PBE0 runs in our DFT code.", "thermal_terms": "Ideal gases at 1 bar, of rigid rotors with unscaled harmonic vibrations, each in one conformer. The entropy of modes under about 100 cm⁻¹ is damped by Grimme's formula. All the methods share these terms.", "rates": "Transition-state theory from the free reactants over each saddle, with Eckart's tunnelling. That is in series with their meeting, as hard spheres 5 Å across, and with the products' parting, by detailed balance with such a meeting (or for a single product, with its falling apart at kT/h). They're forward rates, in the limit of high pressure, with any complex in a steady state. An error of 10 kJ/mol changes one eightfold at 300 °C. The shared entropies' error can be tenfold too, and isn't in the spread."}, "known_errors": ["Against measurements on small molecules, ωB97M-V missed three of our five marks. Its reaction enthalpies are off by 7 kJ/mol on average (8%) in 27 cases with no transition metal, which passed, and by 20 (24%) in 14 with one, which missed. Its 16 rates of abstraction are off threefold on average, which passed. Its 12 other rates are off twentyfold, and their changes between like cases by 106%, which missed. The worst are its only two of transition metals: Ti(NMe2)4 with NH3 is ten million times too slow, for no known reason, and Fe(CO)4 with H2, which changes spin, 20,000 times too fast. Its 20 activation energies are off by 7 kJ/mol (42%), which missed. In that order CCSD(T), which lacks that Ti case, is off by 6%, 16%, elevenfold, eightfold and 21%. Four more cases have no calculated rate. Nearly all the rates are of silanes and germanes, and none is of Mo, W, Ru, Rh or Ir, nor of an exchange between centres, a silylation, an addition to an oxo or a transfer of O.", "In 47 random cases with a rate, most of them small, a separate search from other random starts gave one over ten times higher in 1 (2%), by 300,000 times, and over ten times lower in 2.", "DFT refines only the potential's lowest saddle for a stage, unless that fails. "], "molecules": {"RhF6": {"spin": "quartet", "reacting_bonds": ["Rh–F 1.81 Å, order 0.90"], "charges_e": ["Rh +1.05"], "dipole_D": 0.0, "symmetry_number": 24}, "AlI3": {"spin": "singlet", "reacting_bonds": ["Al–I 2.43 Å, order 1.29"], "charges_e": ["Al +0.35"], "dipole_D": 0.01, "symmetry_number": 6}, "RhF5I": {"spin": "doublet", "other_spins_over_it_kJ_mol": {"quartet": {"ωB97M-V": 0.1, "PW6B95-D3(BJ)": -0.7, "PBE0-D3(BJ)": -1.1, "r²SCAN-D4": -15.2}}, "reacting_bonds": ["Rh–I 2.68 Å, order 0.68"], "charges_e": ["Rh +0.81"], "dipole_D": 6.47, "symmetry_number": 4}, "AlFI2": {"spin": "singlet", "reacting_bonds": ["Al–F 1.64 Å, order 1.14"], "charges_e": ["Al +0.50"], "dipole_D": 0.93, "symmetry_number": 2}}, "reaction_enthalpy_at_298_K_kJ_mol": {"ωB97M-V": -229.1, "PW6B95-D3(BJ)": -198.7, "PBE0-D3(BJ)": -175.8, "r²SCAN-D4": -119.9, "range": "109.2 kJ/mol, 60% of their mean size", "signs": "agree"}, "of_which_zero_point_kJ_mol": -2.8, "reaction_entropy_at_298_K_J_mol_K": 32.0, "ωB97M-V_reaction_free_energy_at_1_bar_kJ_mol": {"100 °C": -241.0, "200 °C": -244.1, "300 °C": -247.3, "400 °C": -250.4}, "paths": [{"whole_spin": "doublet", "tries": 240, "path": "None was found, which doesn't show that the reaction is slow."}, {"whole_spin": "quartet", "tries": 192, "path": "The lowest found. A lower one may exist.", "stages": [{"no_saddle_in_DFT": "On the potential the free reactants can fall together into an intermediate with no barrier. ωB97X-D3(BJ) single points at 19 places on that approach, from -177 to -476 kJ/mol over those molecules in their lowest spins, rise by 12 kJ/mol, so there may be a barrier of up to about that, but a search from their top found no saddle of this reaction."}, {"no_saddle_in_DFT": "The potential has one between an intermediate that of the reacting bonds has only the old Rh–F and the new Al–F and the products' complex. DFT converged one from it, but its descents didn't reach those minima.", "electronic_energy_of_the_potentials_saddle_over_the_free_reactants_kJ_mol": {"ωB97M-V": -478.0, "PW6B95-D3(BJ)": -441.2, "PBE0-D3(BJ)": -381.8, "r²SCAN-D4": -291.2, "range": "186.8 kJ/mol, 47% of their mean size", "signs": "agree"}}]}], "rates": {"whole_spin": "quartet", "no_saddle": "The methods enter only by the reaction's free energy, so their agreement says nothing of the rate's error.", "°C": [100, 200, 300, 400], "log10_rate_constant_cm3_per_molecule_and_s": {"hard spheres": [-9.7, -9.7, -9.6, -9.6]}, "ωB97M-V_log10_chance_per_collision": [0.0, 0.0, 0.0, 0.0], "ωB97M-V_limited_at_300_°C_by": "the reactants' meeting, so this is only a ceiling, and the need to line up can make the real rate far lower"}, "doubts": ["Some of these results are doubtful; see the notes after them."], "notes_on_the_results": {"doubts": ["RhF5I mixes spins (⟨S²⟩ is 1.77 in ωB97M-V, for 0.75), so one determinant describes it poorly, and nothing was projected out.", "RhF5I is lower as a quartet in r²SCAN-D4 (15 kJ/mol), but every method's values are for the doublet.", "A stage of the quartet path has no saddle in DFT, and its rate takes that stage to be no bottleneck.", "The rate is the quartet path's, which the products in their lowest spins can reach only by a change of spin. That crossing wasn't calculated, and can make it far slower, unless they can first form in that spin at little cost."]}, "run_times": ["search over shapes, conformers and spins, with the learned potential OrbMol-v2, 4 runs (4 to 7 atoms): 13 to 31 s each on 4 vCPUs (AMD EPYC, Intel Xeon).", "ωB97X-D3(BJ) relaxations and vibrations, and single points in four functionals, in PySCF, 2 runs (7 atoms): 8,030 to 8,356 s each on 16 vCPUs (AMD EPYC).", "ωB97X-D3(BJ) relaxations and vibrations, and single points in four functionals, in PySCF, 2 runs (4 atoms): 112 to 127 s each on 8 vCPUs (AMD EPYC).", "search for a reaction's path, with the learned potential OrbMol-v2, 4 runs (11 atoms): 226 to 461 s each on 16 vCPUs (AMD EPYC).", "ωB97X-D3(BJ) single points along a path, and a saddle search from its top, in PySCF (11 atoms): 31,846 s on 16 vCPUs (AMD EPYC).", "ωB97X-D3(BJ) saddle search and vibrations, and single points in four functionals, in PySCF (11 atoms): 45,656 s on 16 vCPUs (AMD EPYC).", "ωB97X-D3(BJ) relaxation of a complex, in PySCF, 3 runs (11 atoms): 5,577 to 7,998 s each on 16 vCPUs (AMD EPYC, Intel Xeon)."]}